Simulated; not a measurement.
{"material": "R-3m NaScO₂(0001) on Imma BaPbO₃(110)", "family": "junctions of semiconductors and insulators", "design": {"substrate": "BaPbO3", "film": "NaScO2", "fit": 1}, "method": "One abrupt interface between two stoichiometric slabs in vacuum, at 0 K, with the film strained to the substrate. Indices are on the axes of each space group's standard setting. Each crystal was relaxed beforehand in r²SCAN+rVV10 in VASP. The learned potential PET-MAD ranked its faces and endings, and with D3 chose the arrangement, and but for magnetic metals and some other magnets set the film's thinning and inner displacements and each slab's far face, which DFT holds as they are. r²SCAN+rVV10 in our DFT code (PAW, 480 eV, dipole correction) relaxed up to 6 Å on each side of the interface, and the same atoms of each slab alone, for up to three pairs of endings. The values are those of the pair with the highest work of separation less the cost of its two cuts, which is the potential's less what the bare slabs gain in DFT. Band edges are those of the unstrained bulk crystals in HSE06, plus any spin–orbit shift from r²SCAN in VASP, lined up by the atoms' potentials in each slab's middle, and followed to the interface along any field there.", "check_against_measurements": {"summary": "The valence offsets were compared with published measurements on 103 pairs, whatever face was measured, and the conduction offsets on 40, many of them derived from measured gaps. They were 0.91 and 0.93 eV off (root mean square). Half of the valence offsets were within 0.38 eV, but 19 missed by over 1 eV, and the worst by 3.9 eV. Sorted afterwards, those with a face that is said to be made neutral by a partly filled plane, or with a warning of a field, did no better than predicting no change, and those with a gap of over 6 eV were about 1.2 eV off. The work and the dipole are unchecked. About a fifth of the library was added after this comparison: most of its magnets, ordered alloys and semimetals, every crystal of over 24 atoms, and those with Pr, Nd or a noble gas.", "properties": {"valence offset": {"bar": "missed, with a mean error in a change of 0.92 eV, against a bar of 0.35 and 1.76 for predicting no change", "least_change_taken_as_resolved": "0.95 eV"}, "conduction offset": {"bar": "missed, with a mean error in a change of 0.70 eV, against a bar of 0.35 and 1.42 for predicting no change", "least_change_taken_as_resolved": "0.95 eV"}}}, "known_limit": "Our DFT code often warns that a k-mesh, which is shifted off Γ, lacks the crystal's symmetry. For 107 bulk crystals with that warning, the HSE06 gaps were within 0.1 eV of VASP's. Its effect on the slabs is untested.", "warnings": ["Spin–orbit coupling may close or invert BaPbO₃'s gap, which these edges don't allow for, so they may be out by a few tenths of an eV.", "Nothing tests how far the two crystals would react in time, or whether this interface could be grown. Other faces, endings or oxygen contents can give very different values."], "caution": "Some of these results are doubtful; see the notes after them.", "substrate": {"formula": "BaPbO3", "space_group": "Imma", "lattice_lengths_A": [6.028, 8.507, 6.11], "face": "(110)", "cells_in_the_ending": 2, "outer_planes_before_relaxing": "BaO₃, Pb₂ at 1.2 Å, Ba₂O₄ at 2.4 Å, O₂ at 2.6 Å", "on_the_relaxed_bare_face": "each element's outermost atom lies at a depth of 0.0 Å for O, 0.1 Å for Ba and 1.2 Å for Pb", "hse06_gap_eV": 0.52, "r2scan_rvv10_gap_without_spin_orbit_coupling_eV": 0.3, "spin_orbit_coupling_included": true, "bare_ionisation_energy_eV": 6.31, "bare_electron_affinity_eV": 5.79}, "film": {"formula": "NaScO2", "space_group": "R-3m", "lattice_lengths_A": [3.155, 3.155, 16.061], "face": "(0001)", "cells_in_the_ending": 2, "outer_planes_before_relaxing": "Na, O₂ at 1.6 Å, Sc₂ at 2.7 Å", "on_the_relaxed_bare_face": "each element's outermost atom lies at a depth of 0.0 Å for Na, 1.3 Å for O and 2.4 Å for Sc", "note": "The lattice lengths are the unstrained crystal's, and the bare levels the strained film's.", "hse06_gap_eV": 5.79, "r2scan_rvv10_gap_without_spin_orbit_coupling_eV": 4.54, "spin_orbit_coupling_included": false, "bare_ionisation_energy_eV": 2.3, "bare_electron_affinity_eV": -3.48}, "fit": "8 cells of NaScO₂(0001) on 2 of BaPbO₃(110), with [1-210] along [001], in 63.7 Å² and 218 atoms; the film is strained by −3.2% and −4.6% in the plane and +1.7% along its normal", "values": {"valence_offset_eV": 0.45, "conduction_offset_eV": 5.72, "work_of_separation_J_per_m2": 1.13, "shortest_distance_across_A": 2.2, "interface_dipole_eV": -3.56, "alignment": "staggered (type II), with the lower conduction edge in BaPbO₃ and the higher valence edge in NaScO₂"}, "standard_errors": {"valence_offset_eV": 0.2, "conduction_offset_eV": 0.2, "interface_dipole_eV": 0.2}, "definitions": {"valence_offset_eV": "The film's valence edge less the substrate's.", "conduction_offset_eV": "The film's conduction edge less the substrate's.", "work_of_separation_J_per_m2": "The energy to part the interface into two relaxed slabs, with the film still strained.", "shortest_distance_across_A": "The shortest distance between an atom of the substrate and one of the film.", "interface_dipole_eV": "How far joining raises the film's levels against the substrate's, from where a common vacuum level puts them.", "standard_errors": "Rough allowances for tied endings, a field in a slab, charge in r²SCAN's bands or a semimetal's gap on the k-mesh. They aren't statistical, and leave out the method's own error."}, "search": ["the learned potential PET-MAD, with D3's dispersion, relaxed 32 placings, and has a work of separation of 1.49 J/m² for this one", "BaPbO₃(110) is made neutral by a partly filled outer plane, and ends, before relaxing and in 2 cells of its face, in BaO₃, Pb₂ at 1.2 Å, Ba₂O₄ at 2.4 Å, O₂ at 2.6 Å", "NaScO₂(0001) is made neutral by a partly filled outer plane, and ends, before relaxing and in 2 cells of its face, in Na, O₂ at 1.6 Å, Sc₂ at 2.7 Å"], "other_endings": [], "bonding": "shortest distance across 2.20 Å (Na–O, the film's atom first); contacts within 1.17 times their covalent radii and 0.7 Å of both atoms' shortest: Na–O 9.4 per nm² at 2.20–2.42 Å, O–Ba 3.1 per nm² at 2.60–3.17 Å, Na–Pb 1.6 per nm² at 2.86 Å", "structure": {"cell_A": [[-3.089, 5.272, 0.0], [-8.995, -5.272, 0.0], [0.0, 0.0, 60.48]], "symbols": "Ba O O O Pb Pb O O Ba O Ba O O O Pb Pb O O Ba O Ba O O O Pb Pb O O Ba O Ba O O O Pb Pb O O Ba O Ba O O O Pb Pb O O Ba O Ba O O O Pb Pb O O Ba O Ba O O O Pb Pb O O Ba O Ba O O O Pb Pb O O Ba O Ba O O O Pb Pb O O O Ba Na O O Sc Sc O O Na Na O O Sc Sc O O Na Na O O Sc Sc O O Na Na O O Sc Sc O O Na Na O O Sc Sc O O Na Na O O Sc Sc O O Na Na O O Sc Sc O O Na Na O O Sc Sc O O Na Na O O Sc Sc O O Na Na O O Sc Sc O O Na Na O O Sc Sc O O Na Na O O Sc Sc O O Na Na O O Sc Sc O O Na Na O O Sc Sc O O Na Na O O Sc Sc O O Na Na O O Sc Sc O O Na", "substrate_atoms": 90, "positions_from_the_learned_potential_A": [[-5.84, 3.34, 7.87], [-4.36, 1.2, 7.93], [-1.32, 0.22, 8.29], [-7.77, 1.53, 7.71], [-9.03, 1.72, 9.22], [-2.7, 1.56, 9.06], [-4.72, 2.79, 10.19], [-7.62, -3.11, 10.29], [-3.16, 5.14, 10.52], [-4.68, -2.15, 10.22], [-5.84, 0.23, 10.27], [-10.69, -2.29, 10.27], [-3.05, 0.29, 10.76], [-8.55, 0.08, 10.52], [-3.0, -1.7, 11.6], [-8.96, -1.76, 11.52], [-6.21, 1.6, 12.58], [-9.26, -3.58, 12.64], [-9.03, 1.74, 12.86], [-4.39, 4.09, 12.88], [-3.03, 1.79, 12.89], [-7.33, -1.27, 12.85], [-4.31, -0.89, 13.06], [-10.36, -0.73, 12.89], [-8.97, -5.26, 14.06], [-6.02, 0.01, 14.06], [-7.76, 0.76, 15.11], [-1.72, 0.76, 15.11], [-2.99, -1.72, 15.29], [-7.68, -4.03, 15.29], [-9.03, -1.72, 15.29], [-4.73, 1.24, 15.29], [-5.78, -1.62, 15.47], [-2.82, 3.66, 15.47], [-5.98, -3.5, 16.52], [-3.02, 1.77, 16.52], [-9.26, -0.12, 17.57], [-3.22, -0.12, 17.57], [-12.05, -0.01, 17.75], [-7.36, 2.3, 17.75], [-6.01, -0.01, 17.75], [-10.32, -2.98, 17.75], [-7.28, -2.5, 17.93], [-4.33, 2.78, 17.93], [-2.98, -1.75, 18.98], [-9.02, -1.75, 18.98], [-10.77, -1.0, 20.03], [-4.72, -1.0, 20.03], [-6.0, -3.48, 20.21], [-1.69, -0.52, 20.21], [-3.04, 1.79, 20.21], [-7.73, -0.52, 20.21], [-8.78, -3.38, 20.38], [-5.83, 1.89, 20.38], [-8.98, -5.26, 21.43], [-6.03, 0.01, 21.43], [-3.27, 3.39, 22.48], [-6.23, -1.88, 22.48], [-6.06, 3.5, 22.66], [-10.37, 0.53, 22.66], [-9.02, -1.77, 22.66], [-4.33, 0.53, 22.66], [-1.29, 1.01, 22.84], [-7.34, 1.01, 22.84], [-5.99, -3.51, 23.89], [-3.04, 1.76, 23.89], [-4.76, 2.63, 24.88], [-7.63, -2.5, 24.87], [-3.09, 5.21, 24.96], [-4.7, -2.37, 25.37], [-6.01, -0.02, 25.01], [-1.73, 2.92, 25.19], [-2.97, 0.11, 25.41], [-8.97, 0.16, 25.45], [-6.02, 3.46, 26.45], [-8.99, -1.78, 26.39], [-5.79, 1.45, 27.28], [-8.9, -3.81, 27.05], [-9.01, 1.67, 27.66], [-4.24, 4.01, 27.52], [-2.89, 1.72, 27.51], [-7.34, -1.35, 27.8], [-4.27, -1.07, 28.5], [-10.37, -1.24, 28.07], [-8.93, -5.18, 28.63], [-6.02, -0.0, 28.8], [-7.48, 0.91, 29.83], [-1.46, 1.06, 29.73], [-7.54, -4.17, 29.84], [-8.92, -1.98, 30.34], [-10.67, -0.31, 52.77], [-9.02, -4.74, 51.35], [-10.62, -2.07, 51.43], [-9.07, -1.22, 50.34], [-3.12, 4.07, 50.22], [-10.58, -0.34, 49.11], [-9.07, -2.96, 49.14], [-10.57, -2.09, 47.58], [-9.03, -4.72, 47.57], [-3.1, 4.07, 45.99], [-9.07, -1.21, 45.99], [-9.05, -2.96, 44.84], [-10.59, -0.33, 44.84], [-10.57, -2.08, 43.69], [-7.55, -2.08, 43.69], [-9.07, -1.2, 42.12], [-3.1, 4.07, 42.12], [-10.59, -0.33, 40.54], [-9.05, -2.96, 40.54], [-9.02, -4.72, 39.4], [-10.57, -2.08, 39.4], [-9.07, -1.2, 38.25], [-3.09, 4.07, 38.25], [-9.03, -2.95, 36.64], [-10.58, -0.32, 36.63], [-10.55, -2.07, 35.14], [-9.0, -4.71, 35.13], [-3.08, 4.05, 33.94], [-9.06, -1.2, 33.95], [-9.03, -2.98, 32.83], [-10.55, -0.31, 32.84], [-9.03, -4.87, 31.48], [-6.11, -2.95, 52.77], [-7.54, -2.11, 51.35], [-9.14, 0.56, 51.43], [-7.59, 1.42, 50.34], [-7.55, -3.84, 50.22], [-6.02, -2.98, 49.11], [-7.6, -0.32, 49.14], [-9.09, 0.55, 47.58], [-7.56, -2.08, 47.57], [-7.53, -3.84, 45.99], [-7.6, 1.43, 45.99], [-7.57, -0.33, 44.84], [-6.03, -2.96, 44.84], [-9.09, 0.56, 43.69], [-6.07, 0.56, 43.69], [-7.59, 1.43, 42.12], [-7.52, -3.84, 42.12], [-6.03, -2.96, 40.54], [-7.57, -0.33, 40.54], [-7.55, -2.08, 39.4], [-9.09, 0.55, 39.4], [-7.59, 1.43, 38.25], [-7.52, -3.84, 38.25], [-7.55, -0.33, 36.6], [-6.02, -2.94, 36.61], [-9.08, 0.56, 35.12], [-7.52, -2.07, 35.09], [-7.5, -3.82, 33.97], [-7.57, 1.44, 33.94], [-7.63, -0.31, 32.81], [-6.0, -2.94, 32.84], [-9.06, 0.82, 31.36], [-4.63, -0.31, 52.77], [-6.06, 0.53, 51.35], [-4.58, -2.07, 51.43], [-3.02, -1.22, 50.34], [-6.07, -1.2, 50.22], [-4.54, -0.34, 49.11], [-6.12, 2.32, 49.14], [-4.52, -2.09, 47.58], [-6.08, 0.55, 47.57], [-6.05, -1.21, 45.99], [-3.03, -1.21, 45.99], [-6.09, 2.31, 44.84], [-4.55, -0.33, 44.84], [-4.52, -2.08, 43.69], [-4.59, 3.19, 43.69], [-3.03, -1.2, 42.12], [-6.05, -1.2, 42.12], [-4.55, -0.33, 40.54], [-6.1, 2.31, 40.54], [-6.07, 0.55, 39.4], [-4.53, -2.08, 39.4], [-3.02, -1.2, 38.25], [-6.05, -1.2, 38.25], [-6.09, 2.31, 36.6], [-4.56, -0.33, 36.59], [-4.53, -2.07, 35.08], [-6.06, 0.55, 35.06], [-6.04, -1.17, 33.78], [-3.02, -1.2, 33.94], [-6.08, 2.33, 32.87], [-4.48, -0.32, 32.75], [-7.01, 2.9, 30.97], [-3.15, 2.32, 52.77], [-4.59, 3.16, 51.35], [-3.1, 0.56, 51.43], [-1.55, 1.42, 50.34], [-4.59, 1.43, 50.22], [-3.06, 2.3, 49.11], [-1.56, -0.32, 49.14], [-3.05, 0.55, 47.58], [-4.61, 3.19, 47.57], [-4.57, 1.43, 45.99], [-1.55, 1.43, 45.99], [-1.53, -0.33, 44.84], [-3.07, 2.31, 44.84], [-3.05, 0.56, 43.69], [-9.02, -4.72, 43.69], [-1.55, 1.43, 42.12], [-4.57, 1.43, 42.12], [-3.08, 2.31, 40.54], [-1.53, -0.33, 40.54], [-4.59, 3.19, 39.4], [-3.05, 0.55, 39.4], [-1.55, 1.43, 38.25], [-4.57, 1.43, 38.25], [-1.53, -0.33, 36.62], [-3.08, 2.31, 36.63], [-3.05, 0.56, 35.12], [-4.58, 3.19, 35.11], [-4.57, 1.44, 33.88], [-1.55, 1.45, 33.99], [-1.52, -0.29, 32.89], [-3.02, 2.32, 32.88], [-2.98, 0.71, 31.33]], "relaxed_positions_A": [[-5.84, 3.34, 7.87], [-4.36, 1.2, 7.93], [-1.32, 0.22, 8.29], [-7.77, 1.53, 7.71], [-9.03, 1.72, 9.22], [-2.7, 1.56, 9.06], [-4.72, 2.79, 10.19], [-7.62, -3.11, 10.29], [-3.16, 5.14, 10.52], [-4.68, -2.15, 10.22], [-5.84, 0.23, 10.27], [-10.69, -2.29, 10.27], [-3.05, 0.29, 10.76], [-8.55, 0.08, 10.52], [-3.0, -1.7, 11.6], [-8.96, -1.76, 11.52], [-6.21, 1.6, 12.58], [-9.26, -3.58, 12.64], [-9.03, 1.74, 12.86], [-4.39, 4.09, 12.88], [-3.03, 1.79, 12.89], [-7.33, -1.27, 12.85], [-4.31, -0.89, 13.06], [-10.36, -0.73, 12.89], [-8.97, -5.26, 14.06], [-6.02, 0.01, 14.06], [-7.76, 0.76, 15.11], [-1.72, 0.76, 15.11], [-2.99, -1.72, 15.29], [-7.68, -4.03, 15.29], [-9.03, -1.72, 15.29], [-4.73, 1.24, 15.29], [-5.78, -1.62, 15.47], [-2.82, 3.66, 15.47], [-5.98, -3.5, 16.52], [-3.02, 1.77, 16.52], [-9.26, -0.12, 17.57], [-3.22, -0.12, 17.57], [-12.05, -0.01, 17.75], [-7.36, 2.3, 17.75], [-6.01, -0.01, 17.75], [-10.32, -2.98, 17.75], [-7.28, -2.5, 17.93], [-4.33, 2.78, 17.93], [-2.98, -1.75, 18.98], [-9.02, -1.75, 18.98], [-10.77, -1.0, 20.03], [-4.72, -1.0, 20.03], [-6.0, -3.48, 20.21], [-1.69, -0.52, 20.21], [-3.04, 1.79, 20.21], [-7.73, -0.52, 20.21], [-8.78, -3.38, 20.38], [-5.83, 1.89, 20.38], [-8.98, -5.26, 21.43], [-6.03, 0.01, 21.43], [-3.27, 3.39, 22.48], [-6.23, -1.88, 22.48], [-6.06, 3.5, 22.66], [-10.37, 0.53, 22.66], [-9.02, -1.77, 22.66], [-4.33, 0.53, 22.66], [-1.29, 1.01, 22.84], [-7.34, 1.01, 22.84], [-5.99, -3.51, 23.89], [-3.04, 1.76, 23.89], [-4.76, 2.63, 24.86], [-7.63, -2.5, 24.86], [-3.08, 5.22, 24.96], [-4.69, -2.38, 25.36], [-6.02, -0.02, 25.03], [-1.72, 2.91, 25.17], [-2.99, 0.1, 25.39], [-9.0, 0.16, 25.41], [-6.01, 3.46, 26.43], [-9.0, -1.77, 26.39], [-5.78, 1.48, 27.29], [-8.89, -3.79, 27.04], [-9.04, 1.7, 27.64], [-4.24, 4.05, 27.46], [-2.9, 1.73, 27.52], [-7.31, -1.27, 27.69], [-4.32, -1.0, 28.57], [-10.38, -1.22, 28.03], [-8.94, -5.16, 28.62], [-6.06, 0.05, 28.81], [-7.54, 0.96, 29.79], [-1.46, 1.07, 29.7], [-7.55, -4.14, 29.81], [-8.96, -1.98, 30.42], [-10.65, -0.33, 52.78], [-9.0, -4.76, 51.36], [-10.6, -2.09, 51.44], [-9.05, -1.24, 50.34], [-3.1, 4.05, 50.22], [-10.56, -0.36, 49.12], [-9.05, -2.97, 49.14], [-10.55, -2.11, 47.58], [-9.02, -4.73, 47.58], [-3.08, 4.05, 45.99], [-9.05, -1.22, 45.99], [-9.03, -2.98, 44.85], [-10.57, -0.34, 44.85], [-10.55, -2.1, 43.7], [-7.53, -2.1, 43.7], [-9.05, -1.22, 42.12], [-3.08, 4.05, 42.12], [-10.58, -0.34, 40.55], [-9.03, -2.98, 40.55], [-9.01, -4.74, 39.4], [-10.55, -2.1, 39.4], [-9.05, -1.22, 38.25], [-3.07, 4.05, 38.25], [-9.01, -2.97, 36.68], [-10.57, -0.34, 36.68], [-10.54, -2.09, 35.12], [-8.98, -4.73, 35.1], [-3.06, 4.03, 33.93], [-9.04, -1.22, 33.96], [-9.01, -3.0, 32.81], [-10.53, -0.34, 32.81], [-9.02, -4.89, 31.47], [-6.09, -2.97, 52.78], [-7.52, -2.13, 51.36], [-9.12, 0.55, 51.44], [-7.57, 1.4, 50.34], [-7.53, -3.86, 50.22], [-6.0, -2.99, 49.12], [-7.58, -0.34, 49.14], [-9.07, 0.53, 47.58], [-7.54, -2.1, 47.58], [-7.51, -3.86, 45.99], [-7.58, 1.41, 45.99], [-7.55, -0.34, 44.85], [-6.01, -2.98, 44.85], [-9.07, 0.54, 43.7], [-6.05, 0.54, 43.7], [-7.57, 1.41, 42.12], [-7.51, -3.86, 42.12], [-6.01, -2.98, 40.55], [-7.55, -0.34, 40.55], [-7.53, -2.1, 39.4], [-9.07, 0.54, 39.4], [-7.57, 1.42, 38.25], [-7.5, -3.86, 38.25], [-7.53, -0.34, 36.65], [-5.99, -2.96, 36.65], [-9.06, 0.54, 35.1], [-7.5, -2.08, 35.06], [-7.48, -3.84, 33.96], [-7.55, 1.42, 33.92], [-7.62, -0.34, 32.78], [-5.98, -2.96, 32.8], [-9.09, 0.79, 31.35], [-4.61, -0.33, 52.78], [-6.04, 0.51, 51.36], [-4.56, -2.09, 51.44], [-3.0, -1.24, 50.34], [-6.05, -1.22, 50.22], [-4.52, -0.36, 49.12], [-6.1, 2.3, 49.14], [-4.5, -2.11, 47.58], [-6.06, 0.54, 47.58], [-6.03, -1.22, 45.99], [-3.01, -1.22, 45.99], [-6.07, 2.29, 44.85], [-4.53, -0.34, 44.85], [-4.5, -2.1, 43.7], [-4.57, 3.17, 43.7], [-3.01, -1.22, 42.12], [-6.03, -1.22, 42.12], [-4.53, -0.34, 40.55], [-6.08, 2.29, 40.55], [-6.05, 0.54, 39.4], [-4.51, -2.1, 39.4], [-3.01, -1.22, 38.25], [-6.03, -1.22, 38.25], [-6.07, 2.29, 36.65], [-4.54, -0.34, 36.64], [-4.53, -2.08, 35.06], [-6.04, 0.52, 35.03], [-6.03, -1.19, 33.78], [-3.0, -1.22, 33.93], [-6.07, 2.31, 32.84], [-4.46, -0.36, 32.72], [-7.24, 2.99, 31.08], [-3.13, 2.31, 52.78], [-4.57, 3.15, 51.36], [-3.08, 0.55, 51.44], [-1.53, 1.4, 50.34], [-4.58, 1.41, 50.22], [-3.04, 2.28, 49.12], [-1.54, -0.34, 49.14], [-3.03, 0.53, 47.58], [-4.59, 3.17, 47.58], [-4.56, 1.41, 45.99], [-1.53, 1.41, 45.99], [-1.51, -0.34, 44.85], [-3.05, 2.29, 44.85], [-3.03, 0.54, 43.7], [-9.0, -4.73, 43.7], [-1.53, 1.41, 42.12], [-4.55, 1.41, 42.12], [-3.06, 2.29, 40.55], [-1.51, -0.34, 40.55], [-4.58, 3.17, 39.4], [-3.03, 0.54, 39.4], [-1.53, 1.42, 38.25], [-4.55, 1.42, 38.25], [-1.51, -0.35, 36.67], [-3.06, 2.29, 36.67], [-3.04, 0.54, 35.09], [-4.56, 3.16, 35.08], [-4.55, 1.42, 33.85], [-1.53, 1.42, 33.99], [-1.5, -0.31, 32.87], [-3.0, 2.29, 32.84], [-2.96, 0.64, 31.3]], "largest_force_eV_per_A": 0.026}, "notes_on_the_results": {"warnings": ["The slab of BaPbO₃ carries a field, by which its levels are put 0.12 eV lower at the interface than in its middle. The values are less sure for that.", "BaPbO₃'s bare levels, and so the dipole, are those of its partly filled plane, and may be far from a real surface's. So may the line-up, where the crystals hardly bond.", "In the slab of NaScO₂, the elements' potentials have shifted from the bulk's by amounts that differ by 0.52 eV, and their mean places its edges.", "Alone, the slab of NaScO₂ has states deep in its gap, as a face that isn't fully reconstructed does. Its bare levels, the dipole and the work may therefore be far from a real surface's, and so may the line-up where the crystals hardly bond.", "In r²SCAN's narrower gaps the two crystals' bands overlap, so charge that passes between them may make the offsets too small.", "The joined cell has rearranged, moving an atom of Na in NaScO₂ by 2.9 Å, and another search could end elsewhere.", "Alone, the slab of NaScO₂ has rearranged, moving an atom of Na by 3.0 Å, much as in the joined cell. Its bare levels are that slab's, and the work is measured against it."]}, "run_times": ["structure search with the learned potential PET-MAD and D3 (218 atoms): 600 s on 16 vCPUs (AMD EPYC).", "r²SCAN+rVV10 potentials and edges of a bulk crystal in our DFT code, 2 runs (4 to 10 atoms): 4 to 17 s each on 16 vCPUs (AMD EPYC).", "HSE06 band edges of a bulk crystal in our DFT code, 2 runs (4 to 10 atoms): 6 to 14 s each on 16 vCPUs (AMD EPYC, Intel Xeon).", "r²SCAN+rVV10 relaxation of a slab in our DFT code, 3 runs (90 to 218 atoms): 131 to 995 s each on 16 vCPUs (Intel Xeon).", "r²SCAN+rVV10 single point of a slab in our DFT code, 3 runs (90 to 218 atoms): 43 to 233 s each on 16 vCPUs (AMD EPYC, Intel Xeon)."]}